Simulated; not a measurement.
{"material": "amorphous Ge₁₁Si₁₀Te₇₉", "family": "chalcogenide glasses", "design": {"Ge": 11, "As": 0, "Sb": 0, "Si": 10, "Ga": 0, "chalcogens": {"Te": 100}}, "nominal_atomic_percent": {"Ge": 11, "Si": 10, "Te": 79.0}, "method": "One small cell of this glass, which a learned potential quenched from the melt. r²SCAN-D3 in the DFT code relaxed the atoms without spin, in a cell whose volume the potential had set, and HSE06 was run on the result. A gap lies between a cell's highest filled and lowest empty levels at Γ. The gap without tail states leaves about four orbitals per hundred atoms out of each band. The formation energy is from the elements' crystals, with no correction. The quench is many orders of magnitude faster than any real melt's, and the glass has no hydrogen or pores, so a deposited film may be denser or lighter. This composition may crystallise or unmix when it is really melted. In tests r²SCAN-D3 lowered the potential's resting cells by 20 to 75 meV/atom, so the potential's structures are approximate.", "check_against_measurements": "None of these values has been checked against measurements.", "atoms_in_the_cell": {"Ge": 9, "Si": 8, "Te": 64}, "shows_crystalline_order": false, "formation_energy_ev_per_atom": 0.059, "r2scan_gap_ev": 0.512, "r2scan_gap_without_tail_states_ev": 0.995, "hse06_gap_ev": 0.827, "hse06_gap_without_tail_states_ev": 1.366, "relaxation": {"converged": true, "steps": 24, "energy_change_ev": -2.771, "largest_force_left_ev_per_angstrom": 0.048}, "structure_from_the_learned_potential": {"cubic_cell_side_angstrom": 14.307, "positions_angstrom": {"Ge": [[7.774, 12.203, 2.142], [1.449, 10.946, 6.62], [6.765, 3.994, 0.302], [1.385, 7.607, 7.429], [4.52, 4.171, 1.403], [11.292, 11.976, 4.131], [11.944, 5.254, 5.62], [8.61, 6.248, 11.715], [4.952, 8.442, 13.419]], "Si": [[8.37, 4.324, 5.915], [12.635, 6.013, 1.13], [10.039, 13.308, 11.468], [7.83, 0.885, 13.977], [0.701, 12.934, 3.327], [12.151, 5.274, 11.776], [10.395, 13.185, 7.788], [2.653, 10.788, 8.73]], "Te": [[11.881, 13.706, 9.788], [8.111, 6.201, 14.287], [1.743, 8.282, 1.095], [12.906, 7.428, 4.492], [2.032, 14.224, 13.854], [6.363, 3.67, 7.314], [2.641, 9.615, 13.154], [7.848, 9.554, 2.067], [9.865, 6.05, 7.0], [10.925, 7.452, 11.512], [9.631, 10.758, 7.832], [3.186, 3.127, 4.586], [4.207, 1.764, 2.407], [13.508, 10.906, 3.204], [2.093, 8.841, 5.207], [8.136, 2.298, 1.748], [0.074, 4.921, 2.633], [8.727, 3.862, 10.64], [2.759, 4.538, 13.835], [5.199, 6.164, 7.141], [11.328, 3.516, 3.741], [13.611, 3.961, 7.157], [6.708, 7.505, 5.211], [11.687, 4.154, 14.013], [10.163, 13.298, 2.196], [4.84, 12.001, 8.719], [5.243, 8.593, 1.726], [3.36, 1.513, 8.129], [13.265, 10.702, 7.408], [3.367, 3.096, 10.378], [6.515, 13.262, 4.165], [10.43, 11.105, 12.621], [7.532, 5.226, 3.704], [4.61, 6.044, 12.33], [12.011, 13.782, 5.906], [6.235, 2.328, 12.627], [0.681, 2.527, 1.198], [2.721, 12.526, 1.855], [13.219, 8.059, 8.175], [0.277, 5.691, 11.333], [1.263, 11.926, 10.497], [0.749, 0.707, 8.519], [5.823, 10.163, 6.793], [9.635, 10.187, 5.107], [2.943, 8.385, 9.387], [6.999, 7.736, 10.262], [6.709, 12.931, 14.153], [10.923, 7.23, 2.549], [6.803, 9.771, 12.107], [10.24, 0.864, 13.141], [13.566, 14.303, 12.802], [8.401, 0.42, 8.033], [11.403, 3.588, 10.048], [13.599, 0.702, 2.895], [4.68, 11.237, 4.475], [3.501, 13.154, 11.598], [3.642, 5.622, 3.41], [13.005, 11.686, 13.473], [7.729, 13.389, 10.457], [1.699, 13.369, 5.638], [9.652, 2.175, 5.562], [1.828, 5.072, 7.053], [13.571, 7.967, 14.119], [0.572, 2.908, 10.665]]}}, "structure_relaxed_by_dft": {"cubic_cell_side_angstrom": 14.307, "positions_angstrom": {"Ge": [[7.562, 12.101, 1.982], [1.557, 11.057, 6.608], [7.07, 4.026, 0.54], [1.524, 7.651, 7.157], [4.742, 3.991, 1.386], [11.03, 11.664, 4.024], [11.712, 5.508, 5.983], [8.876, 6.108, 11.766], [4.912, 8.401, 13.413]], "Si": [[8.288, 4.603, 6.326], [12.82, 5.995, 1.172], [9.871, 13.591, 11.116], [7.852, 0.894, 13.98], [0.642, 13.024, 3.417], [12.448, 5.2, 11.938], [9.928, 13.08, 7.494], [2.679, 10.766, 8.702]], "Te": [[11.364, 14.261, 9.194], [8.382, 6.224, 0.028], [1.798, 8.176, 1.279], [12.559, 7.671, 4.783], [1.256, 13.597, 14.007], [6.027, 4.014, 7.23], [2.758, 9.875, 13.484], [7.583, 9.472, 1.911], [9.74, 6.163, 7.645], [11.183, 7.343, 11.565], [9.873, 10.578, 7.864], [3.81, 1.883, 4.24], [4.372, 1.423, 1.524], [13.447, 10.985, 3.141], [2.08, 9.084, 5.03], [8.374, 2.105, 1.832], [0.094, 4.998, 2.893], [9.058, 3.606, 11.0], [3.039, 4.826, 13.908], [5.222, 6.66, 7.351], [11.007, 3.751, 4.154], [13.56, 4.586, 7.666], [6.306, 7.639, 4.964], [11.897, 4.104, 14.12], [10.145, 12.144, 1.623], [4.811, 11.93, 9.07], [5.178, 8.027, 1.718], [3.149, 1.649, 7.782], [13.458, 10.798, 7.593], [3.748, 3.496, 9.786], [6.645, 13.462, 4.05], [10.47, 11.214, 11.667], [8.138, 5.698, 4.045], [4.761, 6.077, 12.12], [11.285, 13.794, 5.484], [6.382, 2.572, 12.743], [0.861, 2.653, 1.654], [2.694, 12.441, 2.128], [13.344, 8.021, 7.977], [0.518, 5.929, 11.613], [0.887, 11.75, 10.166], [1.015, 0.709, 9.463], [5.968, 10.331, 7.07], [9.268, 10.126, 5.192], [2.827, 8.345, 9.334], [7.217, 7.685, 10.381], [6.56, 13.004, 14.001], [11.116, 7.361, 2.407], [6.934, 9.64, 12.276], [10.212, 0.719, 13.173], [13.48, 0.29, 12.104], [7.591, 14.12, 7.572], [11.753, 3.526, 10.201], [13.499, 0.489, 2.261], [4.869, 11.488, 4.795], [3.004, 12.714, 11.932], [4.082, 4.614, 3.8], [12.876, 12.035, 12.996], [7.454, 13.756, 10.4], [1.316, 13.537, 5.824], [9.374, 2.368, 5.968], [1.697, 5.167, 6.477], [13.855, 7.866, 14.008], [1.292, 3.062, 11.048]]}}, "run_times": ["a learned potential's quench at 0.5 K/ps in LAMMPS, 4 melts to a run, 4 runs (400 atoms): 4,517 to 6,653 s each on 4 vCPUs (AMD EPYC, Intel Xeon).", "a learned potential's quench of 6 small cells in LAMMPS (81 atoms): 296 s on 4 vCPUs (AMD EPYC).", "r²SCAN-D3 relaxation, 6 runs (81 atoms): 130 to 571 s each on 16 vCPUs (AMD EPYC).", "r²SCAN-D3 single point, 6 runs (81 atoms): 11 to 19 s each on 16 vCPUs (AMD EPYC).", "HSE06 single point, 6 runs (81 atoms): 30 to 62 s each on 16 vCPUs (AMD EPYC, Intel Xeon)."]}